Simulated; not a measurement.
{"formula": "SrPtAuSn2", "space_group": "P4/nmm", "property": "orbital make-up of the electronic states", "method": {"name": "r²SCAN, with Löwdin's projections of the states", "program": "our DFT code", "known_error": "In our tests on 61 crystals, our DFT code and VASP agreed within 0.05 eV on a centre and 1 point on a share nine times in ten, but another choice of orbitals often changes a share by 10 to 60% of itself, and typically moves a centre by 0.1 eV, or by 0.3 for an early metal's d and 0.7 for a metal's p."}, "notes": ["Our DFT code projects the states on free atoms' orbitals, made orthogonal by Löwdin's method, and our own script averages over energy, so counts and shares are approximate.", "A shell's centre is the mean energy of the middle 80% of its filled states, over all its element's atoms, and its marks are the means around their 10% and 90% points. Its count includes its share of the bonds, so a formally empty shell has one too.", "Energies are from the Fermi level, and states are counted down to −12 eV, or −17 for Sn 5s and Sn 5p. A shell may have gaps between its marks, so its centre is a mean and needn't be a level. Weight in a distant band can pull a mark far out, and the centre too.", "Densities of states are of both spins, and are converged to about 5%, except beside narrow peaks and in dips. Those at the Fermi level are averaged over about 0.1 eV, so beside a steep edge they take in its tail.", "The rest of the states lies in shells that aren't named, such as most elements' outer s, or in no orbital, as between the atoms. Most metals' empty p shells aren't projected on, so their neighbours' counts and shares take in part of that weight.", "The empty d shell of Sr is projected on for the shares, and not for the counts.", "The d shell of Sr is wide enough to take in part of the neighbours' states, so its weight at the Fermi level can be too high.", "These states are calculated without spin–orbit coupling, which would split Au 5d, Pt 5d and Sn 5p."], "structure": {"origin_choice": 2, "cell": {"a": 4.723, "c": 10.766}, "sites": [["Sr", "2c", 0.25, 0.25, 0.2459], ["Pt", "2c", 0.25, 0.25, 0.6194], ["Au", "2a", 0.75, 0.25, 0], ["Sn", "2b", 0.75, 0.25, 0.5], ["Sn", "2c", 0.25, 0.25, 0.8633]], "relaxed_in": "r²SCAN", "starting_structure": "a guess, made by putting other elements into another crystal's structure, and relaxing or resizing it with learned potentials"}, "values": {"filled_shells": {"Pt 5d": {"electrons_per_atom": 9.1, "centre_eV": -3.63, "lower_mark_eV": -5.1, "upper_mark_eV": -2.1}, "Au 5d": {"electrons_per_atom": 9.7, "centre_eV": -4.81, "lower_mark_eV": -5.8, "upper_mark_eV": -3.5}, "Sn 5s": {"electrons_per_atom": 1.6, "centre_eV": -7.64, "lower_mark_eV": -9.7, "upper_mark_eV": -2.1}, "Sn 5p": {"electrons_per_atom": 3.0, "centre_eV": -3.11, "lower_mark_eV": -6.2, "upper_mark_eV": -0.5}}, "states_at_the_fermi_level_per_eV_per_atom": 0.39, "mean_states_per_eV_per_atom_in_ranges_from_the_fermi_level": {"−1.5 to 0 eV": 0.45, "−0.3 to 0 eV": 0.41, "0 to 0.3 eV": 0.37, "0 to 1.5 eV": 0.33}, "shares_at_the_fermi_level_percent": {"Sn 5p": 47, "Sr 4d": 21, "Pt 5d": 11, "Au 5d": 6, "Sn 5s": 5, "the rest": 10}, "states_at_the_fermi_level_per_eV_per_atom_of_its_element": {"Sr 4d": 0.42, "Pt 5d": 0.21, "Au 5d": 0.11, "Sn 5s": 0.045, "Sn 5p": 0.47}}, "ground_state": {"method": "r²SCAN", "program": "our DFT code", "energy_above_hull_meV_per_atom": 0, "magnetic_order": "none"}, "notes_on_the_results": {"notes": ["Within 1.5 eV of the Fermi level the density of states, per eV and atom and averaged over about 0.1 eV, is highest (0.53) at −0.60 eV. Within 1.5 eV of the Fermi level it is lowest (0.22) at +1.45 eV."]}, "run_times": {"this_property": ["Our DFT code, r²SCAN single point with density of states, 2 runs (10 atoms, 256 k-points, 1,176-point k-mesh for the density of states): 20 to 23 s each on 16 vCPUs (AMD EPYC).", "Of these, the runs added for the analysis of the shells (methods run: r²SCAN) used 6.1 vCPU-minutes.", "Of these, the runs added for the analysis of the Fermi level (methods run: r²SCAN) used 5.3 vCPU-minutes.", "A calculation may also rest on runs that weren't added for it."]}}